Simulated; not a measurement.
{"material": "P6/mmm AlB₂(10-12) on Fdd2 Sr₃As₄(010)", "family": "metals on semiconductors and insulators", "design": {"substrate": "Sr3As4", "film": "AlB2", "fit": 1}, "method": "One abrupt interface between two stoichiometric slabs in vacuum, at 0 K, with the film strained to the substrate. Indices are on the axes of each space group's standard setting. Each crystal was relaxed beforehand in r²SCAN+rVV10 in VASP. The learned potential PET-MAD ranked its faces and endings, and with D3 chose the arrangement, and but for magnetic metals and some other magnets set the film's thinning and inner displacements and each slab's far face, which DFT holds as they are. r²SCAN+rVV10 in our DFT code (PAW, 480 eV, dipole correction) relaxed up to 6 Å on each side of the interface, and the same atoms of each slab alone, for up to three pairs of endings. The values are those of the pair with the highest work of separation less the cost of its two cuts, which is the potential's less what the bare slabs gain in DFT. Band edges are those of the unstrained bulk crystals in HSE06, plus any spin–orbit shift from r²SCAN in VASP, lined up by the atoms' potentials in each slab's middle, and followed to the interface along any field there.", "check_against_measurements": {"summary": "The barriers were compared with published measurements on 249 pairs, whatever face was measured and with a pair's two barriers related by its measured gap, and were 0.45 eV off for electrons and 0.53 for holes (root mean square), with the largest misses on wide gaps. Their differences between two substrates under one metal beat predicting none, though for electrons only narrowly without the gaps of over 5 eV, but those between two metals on one substrate didn't: they were 0.44 eV off against 0.38, though 70% of those measured at 0.2 eV or more had the right sign. The works were compared with those of 62 pairs, mostly from liquid drops on ceramics or glass and then raised by 28% (the median by which the solid metals' calculated surface energies exceed their liquids' measured surface tensions), and were 0.76 J/m² too high on average, most of all on nitrides, SiC and diamond, and their differences were worse than predicting none (1.04 against 0.54 J/m²). The dipole is unchecked. Where two metals' barriers were calculated to differ by 0.65 eV or more, the measured difference was typically a third of that, so a ranking of metals is the calculation's, and may not hold in real contacts. The 25 electron barriers that were calculated at 0.6 eV or less, with 1.5 eV or more for holes, were 0.5 eV too low on average. About a fifth of the library was added after this comparison: most of its magnets, ordered alloys and semimetals, every crystal of over 24 atoms, and those with Pr, Nd or a noble gas. Eleven electron barriers with those metals, seven of them Cr's, were then 0.77 eV off, or 0.43 without Cr on BN, which was 2.2 eV too low. Three more were stopped unfinished.", "properties": {"electron barrier": {"bar": "missed, with an error in a change of substrate of 0.63 eV, against a bar of 0.40 and 1.31 for predicting no change", "least_change_taken_as_resolved": "0.65 eV"}, "hole barrier": {"bar": "missed, with an error in a change of substrate of 0.80 eV, against a bar of 0.40 and 1.71 for predicting no change", "least_change_taken_as_resolved": "0.8 eV"}}, "failed": {"a barrier's change between two metals on one substrate": "an error of 0.44 eV, against a bar of 0.40 and 0.38 for predicting no change", "work of separation": "an error in a change of 1.04 J/m², against a bar of 0.45 and 0.54 for predicting no change"}}, "known_limit": "Against measurements of liquid metals on crystals with a gap, this method's works of separation did worse than predicting no change. They are those of ideal, clean faces, and can be many times the measured ones, above all on diamond, SiC and nitrides. Our DFT code often warns that a k-mesh, which is shifted off Γ, lacks the crystal's symmetry. For 107 bulk crystals with that warning, the HSE06 gaps were within 0.1 eV of VASP's. Its effect on the slabs is untested.", "warnings": ["Nothing tests how far the two crystals would react in time, or whether this interface could be grown. Other faces, endings or oxygen contents can give very different values."], "caution": "Some of these results are doubtful; see the notes after them.", "substrate": {"formula": "Sr3As4", "space_group": "Fdd2", "lattice_lengths_A": [14.872, 17.891, 5.984], "face": "(010)", "cells_in_the_ending": 1, "outer_planes_before_relaxing": "SrAs, SrAs₂ at 1.5 Å, SrAs at 2.9 Å", "on_the_relaxed_bare_face": "each element's outermost atom lies at a depth of 0.0 Å for As and 0.1 Å for Sr", "hse06_gap_eV": 1.13, "r2scan_rvv10_gap_without_spin_orbit_coupling_eV": 0.83, "spin_orbit_coupling_included": true, "bare_ionisation_energy_eV": 3.79, "bare_electron_affinity_eV": 2.66}, "film": {"formula": "AlB2", "space_group": "P6/mmm", "lattice_lengths_A": [2.988, 2.988, 3.265], "face": "(10-12)", "cells_in_the_ending": 1, "outer_planes_before_relaxing": "B, B at 0.5 Å, Al at 0.9 Å, B at 1.4 Å", "on_the_relaxed_bare_face": "each element's outermost atom lies at a depth of 0.0 Å for B and 0.4 Å for Al", "note": "The lattice lengths are the unstrained crystal's, and the bare levels the strained film's.", "bare_work_function_eV": 4.95}, "fit": "5 cells of AlB₂(10-12) on 2 of Sr₃As₄(010), with [10-1-1] along [001], in 89.0 Å² and 190 atoms; the film is strained by −0.5% and −2.2% in the plane and +1.5% along its normal", "values": {"electron_barrier_eV": 0.73, "hole_barrier_eV": 0.4, "work_of_separation_J_per_m2": 1.11, "shortest_distance_across_A": 2.06, "interface_dipole_eV": 1.56}, "standard_errors": {"work_of_separation_J_per_m2": 0.04, "electron_barrier_eV": 0.15, "hole_barrier_eV": 0.15, "interface_dipole_eV": 0.44, "shortest_distance_across_A": 0.22}, "definitions": {"electron_barrier_eV": "The substrate's conduction edge less the Fermi level.", "hole_barrier_eV": "The Fermi level less the substrate's valence edge.", "work_of_separation_J_per_m2": "The energy to part the interface into two relaxed slabs, with the film still strained.", "shortest_distance_across_A": "The shortest distance between an atom of the substrate and one of the film.", "interface_dipole_eV": "How far joining raises the film's levels against the substrate's, from where a common vacuum level puts them.", "standard_errors": "Rough allowances for tied endings, a field in a slab, charge in r²SCAN's bands or a semimetal's gap on the k-mesh. They aren't statistical, and leave out the method's own error."}, "search": ["the learned potential PET-MAD, with D3's dispersion, relaxed 32 placings of 2 pairs of endings, and has a work of separation of 1.34 J/m² for this one", "Sr₃As₄ ends, before relaxing and in one cell of its face, in SrAs, SrAs₂ at 1.5 Å, SrAs at 2.9 Å", "AlB₂ ends, before relaxing and in one cell of its face, in B, B at 0.5 Å, Al at 0.9 Å, B at 1.4 Å"], "other_endings": ["in the same DFT with AlB₂ ending in Al, B at 0.5 Å, B at 0.9 Å, Al at 1.4 Å, which ranks 0.07 J/m² behind: electron barrier 0.43 eV, hole barrier 0.70 eV, dipole +0.68 eV and work of separation 1.04 J/m², with a bare work function of 3.78 eV for AlB₂ and Al–As nearest across (its joined cell's furthest atom, of Al, moved 1.91 Å; less sure, for a rearranged joined cell, a rearranged bare slab and the start of a reaction or of mixing)", "another pair of endings ties with the first, in this ranking or in the potential's alone, so its values could have come first"], "bonding": "shortest distance across 2.06 Å (B–As, the film's atom first); contacts within 1.17 times their covalent radii and 0.7 Å of both atoms' shortest: B–As 4.5 per nm² at 2.06–2.23 Å, Al–As 2.2 per nm² at 2.61–2.78 Å, B–Sr 7.9 per nm² at 2.66–3.23 Å, Al–Sr 4.5 per nm² at 3.06–3.63 Å", "structure": {"cell_A": [[5.984, 0.0, 0.0], [0.0, 14.872, 0.0], [0.0, 0.0, 46.08]], "symbols": "Sr As As Sr As As Sr Sr As As Sr As As Sr Sr As As Sr As As Sr Sr As As Sr As As Sr Sr As As Sr As As Sr Sr As As Sr As As Sr Sr As As Sr As As Sr Sr As As Sr As As Sr Sr As As Sr As As Sr Sr As As Sr As As Sr Al B B Al B B Al B B Al B B Al B B Al B B Al B B Al B B Al B B Al B B Al B B Al B B Al B B Al B B Al B B Al B B Al B B Al B B Al B B Al B B Al B B Al B B Al B B Al B B Al B B Al B B Al B B Al B B Al B B Al B B Al B B Al B B Al B B Al B B Al B B Al B B Al B B Al B B Al B B Al B B", "substrate_atoms": 70, "positions_from_the_learned_potential_A": [[1.48, 3.94, 6.69], [4.45, 4.97, 6.6], [2.95, 1.29, 7.81], [0.0, 14.81, 8.16], [5.95, 6.24, 8.08], [1.41, 2.44, 9.43], [4.38, 3.7, 9.5], [2.82, 0.04, 11.01], [2.87, 6.13, 11.08], [4.5, 2.44, 12.45], [1.5, 3.72, 12.49], [4.5, 5.0, 12.53], [2.88, 1.28, 13.92], [2.84, 7.4, 13.97], [4.34, 3.69, 15.48], [1.39, 4.99, 15.54], [0.01, 1.28, 16.92], [3.0, 0.0, 16.96], [3.01, 6.16, 17.01], [4.38, 2.44, 18.39], [1.35, 3.75, 18.45], [5.83, 0.03, 19.95], [5.87, 6.16, 20.01], [1.51, 2.44, 21.39], [4.5, 3.72, 21.44], [1.51, 5.0, 21.48], [5.87, 1.36, 22.91], [5.73, 7.33, 22.97], [1.16, 3.72, 24.45], [4.11, 5.1, 24.7], [3.34, 1.02, 25.72], [0.29, 14.64, 26.24], [5.77, 6.03, 26.3], [0.61, 2.66, 27.41], [3.57, 3.55, 27.48], [4.48, 11.37, 6.69], [1.46, 12.41, 6.6], [5.94, 8.73, 7.81], [2.99, 7.37, 8.16], [2.96, 13.68, 8.08], [4.4, 9.88, 9.43], [1.38, 11.14, 9.5], [5.81, 7.48, 11.01], [5.86, 13.56, 11.08], [1.51, 9.88, 12.45], [4.5, 11.15, 12.49], [1.51, 12.43, 12.53], [5.87, 8.71, 13.92], [5.83, 14.84, 13.97], [1.35, 11.12, 15.48], [4.38, 12.43, 15.54], [3.01, 8.71, 16.92], [0.01, 7.44, 16.96], [0.01, 13.59, 17.01], [1.39, 9.88, 18.39], [4.34, 11.19, 18.45], [2.84, 7.47, 19.95], [2.88, 13.59, 20.01], [4.5, 9.88, 21.39], [1.5, 11.15, 21.44], [4.5, 12.43, 21.48], [2.92, 8.76, 22.9], [2.88, 0.01, 22.88], [4.65, 11.06, 24.35], [1.59, 12.4, 24.38], [0.27, 8.45, 25.79], [2.91, 7.18, 27.23], [3.27, 13.52, 25.82], [4.98, 9.79, 27.42], [2.1, 10.95, 27.02], [2.25, 4.07, 39.48], [4.49, 4.06, 38.84], [3.77, 2.57, 38.52], [0.03, 2.58, 38.35], [2.24, 2.57, 37.64], [1.55, 1.08, 37.15], [3.86, 4.06, 36.68], [0.14, 4.06, 36.18], [5.4, 2.57, 35.72], [1.67, 2.57, 35.3], [3.94, 2.57, 34.83], [3.21, 1.08, 34.37], [5.49, 4.06, 33.9], [1.79, 4.06, 33.42], [1.07, 2.57, 32.97], [3.31, 2.57, 32.5], [5.59, 2.57, 32.11], [4.85, 1.07, 31.68], [1.23, 4.09, 31.06], [3.48, 4.06, 30.66], [2.82, 2.56, 30.17], [5.11, 2.54, 29.94], [1.32, 2.58, 29.38], [0.44, 1.11, 28.92], [2.25, 7.04, 39.48], [4.49, 7.04, 38.84], [3.77, 5.55, 38.52], [0.03, 5.55, 38.35], [2.24, 5.55, 37.64], [1.55, 4.06, 37.15], [3.86, 7.04, 36.68], [0.14, 7.03, 36.18], [5.4, 5.54, 35.72], [1.67, 5.55, 35.3], [3.94, 5.55, 34.83], [3.21, 4.06, 34.37], [5.49, 7.04, 33.9], [1.79, 7.04, 33.42], [1.1, 5.55, 32.93], [3.34, 5.55, 32.46], [5.62, 5.55, 32.05], [4.87, 4.07, 31.67], [1.22, 7.02, 31.06], [3.46, 7.04, 30.62], [2.84, 5.53, 30.0], [5.04, 5.6, 29.63], [1.28, 5.55, 29.21], [0.44, 4.05, 28.95], [2.25, 10.02, 39.48], [4.49, 10.01, 38.84], [3.77, 8.52, 38.52], [0.03, 8.52, 38.35], [2.24, 8.52, 37.64], [1.55, 7.03, 37.15], [3.86, 10.01, 36.68], [0.14, 10.01, 36.18], [5.4, 8.52, 35.72], [1.67, 8.52, 35.3], [3.94, 8.52, 34.83], [3.21, 7.03, 34.37], [5.49, 10.01, 33.9], [1.78, 10.01, 33.42], [1.07, 8.52, 32.96], [3.32, 8.52, 32.48], [5.58, 8.52, 32.08], [4.87, 7.04, 31.63], [1.17, 10.01, 31.1], [3.43, 10.01, 30.65], [2.74, 8.53, 30.15], [4.99, 8.47, 29.72], [1.23, 8.52, 29.29], [0.52, 7.03, 28.94], [2.25, 12.99, 39.48], [4.49, 12.98, 38.84], [3.77, 11.5, 38.52], [0.03, 11.5, 38.35], [2.24, 11.49, 37.64], [1.55, 10.01, 37.15], [3.86, 12.98, 36.68], [0.14, 12.98, 36.18], [5.4, 11.49, 35.72], [1.67, 11.5, 35.3], [3.94, 11.49, 34.83], [3.21, 10.01, 34.37], [5.49, 12.99, 33.9], [1.78, 12.98, 33.43], [1.06, 11.5, 32.97], [3.31, 11.5, 32.49], [5.57, 11.49, 32.08], [4.84, 10.01, 31.64], [1.18, 13.01, 31.06], [3.41, 12.99, 30.65], [2.72, 11.5, 30.14], [4.96, 11.57, 29.75], [1.15, 11.52, 29.37], [0.46, 10.0, 28.96], [2.25, 1.09, 39.48], [4.49, 1.09, 38.84], [3.77, 14.47, 38.52], [0.03, 14.47, 38.35], [2.24, 14.47, 37.64], [1.55, 12.98, 37.15], [3.86, 1.09, 36.68], [0.14, 1.08, 36.18], [5.4, 14.47, 35.72], [1.67, 14.47, 35.3], [3.94, 14.47, 34.83], [3.21, 12.98, 34.37], [5.49, 1.09, 33.9], [1.78, 1.08, 33.43], [1.07, 14.46, 32.96], [3.32, 14.46, 32.48], [5.6, 14.46, 32.05], [4.84, 12.98, 31.64], [1.22, 1.06, 31.06], [3.45, 1.06, 30.68], [2.75, 14.48, 30.1], [4.94, 14.47, 29.62], [1.24, 14.47, 29.2], [0.45, 13.0, 28.93]], "relaxed_positions_A": [[1.48, 3.94, 6.69], [4.45, 4.97, 6.6], [2.95, 1.29, 7.81], [0.0, 14.81, 8.16], [5.95, 6.24, 8.08], [1.41, 2.44, 9.43], [4.38, 3.7, 9.5], [2.82, 0.04, 11.01], [2.87, 6.13, 11.08], [4.5, 2.44, 12.45], [1.5, 3.72, 12.49], [4.5, 5.0, 12.53], [2.88, 1.28, 13.92], [2.84, 7.4, 13.97], [4.34, 3.69, 15.48], [1.39, 4.99, 15.54], [0.01, 1.28, 16.92], [3.0, 0.0, 16.96], [3.01, 6.16, 17.01], [4.38, 2.44, 18.39], [1.35, 3.75, 18.45], [5.83, 0.03, 19.95], [5.87, 6.16, 20.01], [1.51, 2.44, 21.39], [4.5, 3.72, 21.44], [1.51, 5.0, 21.48], [5.87, 1.32, 22.9], [5.77, 7.37, 22.96], [1.22, 3.74, 24.43], [4.21, 5.08, 24.58], [3.28, 1.04, 25.64], [0.24, 14.8, 26.24], [5.74, 6.15, 26.19], [0.96, 2.87, 27.51], [3.95, 3.47, 27.26], [4.48, 11.37, 6.69], [1.46, 12.41, 6.6], [5.94, 8.73, 7.81], [2.99, 7.37, 8.16], [2.96, 13.68, 8.08], [4.4, 9.88, 9.43], [1.38, 11.14, 9.5], [5.81, 7.48, 11.01], [5.86, 13.56, 11.08], [1.51, 9.88, 12.45], [4.5, 11.15, 12.49], [1.51, 12.43, 12.53], [5.87, 8.71, 13.92], [5.83, 14.84, 13.97], [1.35, 11.12, 15.48], [4.38, 12.43, 15.54], [3.01, 8.71, 16.92], [0.01, 7.44, 16.96], [0.01, 13.59, 17.01], [1.39, 9.88, 18.39], [4.34, 11.19, 18.45], [2.84, 7.47, 19.95], [2.88, 13.59, 20.01], [4.5, 9.88, 21.39], [1.5, 11.15, 21.44], [4.5, 12.43, 21.48], [2.91, 8.75, 22.9], [2.85, -0.01, 22.83], [4.56, 11.06, 24.35], [1.54, 12.48, 24.42], [0.22, 8.55, 25.84], [2.84, 7.23, 27.34], [3.17, 13.56, 25.93], [4.85, 9.95, 27.55], [1.94, 10.99, 27.08], [2.24, 4.25, 39.66], [4.48, 4.24, 39.02], [3.76, 2.75, 38.7], [0.02, 2.76, 38.53], [2.23, 2.75, 37.82], [1.54, 1.26, 37.33], [3.85, 4.24, 36.86], [0.13, 4.24, 36.36], [5.39, 2.75, 35.9], [1.66, 2.75, 35.48], [3.93, 2.75, 35.01], [3.21, 1.26, 34.54], [5.48, 4.24, 34.08], [1.77, 4.24, 33.61], [1.05, 2.75, 33.16], [3.28, 2.75, 32.66], [5.58, 2.75, 32.26], [4.84, 1.25, 31.81], [1.18, 4.28, 31.19], [3.4, 4.25, 30.87], [2.73, 2.75, 30.39], [4.98, 2.73, 30.05], [1.25, 2.77, 29.54], [0.39, 1.32, 29.01], [2.24, 7.22, 39.66], [4.48, 7.22, 39.02], [3.76, 5.73, 38.7], [0.02, 5.73, 38.53], [2.23, 5.73, 37.82], [1.54, 4.24, 37.33], [3.85, 7.22, 36.86], [0.13, 7.21, 36.36], [5.39, 5.72, 35.9], [1.66, 5.73, 35.48], [3.93, 5.73, 35.01], [3.21, 4.24, 34.54], [5.48, 7.22, 34.08], [1.78, 7.22, 33.61], [1.05, 5.74, 33.15], [3.3, 5.73, 32.63], [5.59, 5.73, 32.23], [4.85, 4.25, 31.81], [1.15, 7.2, 31.2], [3.38, 7.22, 30.82], [2.72, 5.71, 30.24], [4.93, 5.74, 29.73], [1.17, 5.74, 29.39], [0.35, 4.21, 29.09], [2.24, 10.2, 39.66], [4.48, 10.19, 39.02], [3.76, 8.7, 38.7], [0.02, 8.7, 38.53], [2.23, 8.7, 37.82], [1.54, 7.21, 37.33], [3.85, 10.19, 36.86], [0.13, 10.19, 36.36], [5.39, 8.7, 35.9], [1.66, 8.7, 35.48], [3.93, 8.7, 35.01], [3.21, 7.21, 34.54], [5.48, 10.19, 34.08], [1.77, 10.19, 33.61], [1.04, 8.7, 33.15], [3.28, 8.71, 32.62], [5.56, 8.71, 32.24], [4.83, 7.22, 31.79], [1.1, 10.19, 31.19], [3.37, 10.19, 30.81], [2.66, 8.71, 30.32], [4.87, 8.6, 29.78], [1.13, 8.71, 29.43], [0.41, 7.2, 29.12], [2.24, 13.17, 39.66], [4.48, 13.16, 39.02], [3.76, 11.68, 38.7], [0.02, 11.68, 38.53], [2.23, 11.67, 37.82], [1.54, 10.19, 37.33], [3.85, 13.16, 36.86], [0.13, 13.16, 36.36], [5.39, 11.67, 35.9], [1.66, 11.68, 35.48], [3.93, 11.67, 35.01], [3.21, 10.19, 34.54], [5.48, 13.17, 34.08], [1.78, 13.16, 33.6], [1.04, 11.68, 33.15], [3.29, 11.68, 32.6], [5.57, 11.67, 32.24], [4.82, 10.19, 31.78], [1.09, 13.2, 31.13], [3.35, 13.17, 30.82], [2.63, 11.68, 30.29], [4.77, 11.86, 29.56], [1.04, 11.7, 29.48], [0.35, 10.18, 29.08], [2.24, 1.27, 39.66], [4.48, 1.27, 39.02], [3.76, 14.65, 38.7], [0.02, 14.65, 38.53], [2.23, 14.65, 37.82], [1.54, 13.16, 37.33], [3.85, 1.27, 36.86], [0.13, 1.26, 36.36], [5.39, 14.65, 35.9], [1.66, 14.65, 35.48], [3.93, 14.65, 35.01], [3.21, 13.16, 34.54], [5.48, 1.27, 34.08], [1.77, 1.26, 33.61], [1.05, 14.64, 33.16], [3.29, 14.63, 32.61], [5.59, 14.63, 32.22], [4.82, 13.15, 31.78], [1.17, 1.22, 31.17], [3.4, 1.25, 30.87], [2.68, 14.67, 30.28], [4.85, 14.7, 29.6], [1.17, 14.67, 29.34], [0.38, 13.21, 29.02]], "largest_force_eV_per_A": 0.074}, "notes_on_the_results": {"warnings": ["The joined cell has rearranged, moving an atom of Sr in Sr₃As₄ by 1.5 Å, and another search could end elsewhere.", "The crystals have begun to react or mix, and the values include that. These atoms have lost at least half of their shortest bonds to their own crystal, and are bonded to the other: 1 As of Sr₃As₄ (from As to B)."]}, "run_times": ["structure search with the learned potential PET-MAD and D3 (190 atoms): 504 s on 16 vCPUs (AMD EPYC).", "r²SCAN+rVV10 potentials and edges of a bulk crystal in our DFT code (14 atoms): 22 s on 16 vCPUs (AMD EPYC).", "HSE06 band edges of a bulk crystal in our DFT code (14 atoms): 25 s on 16 vCPUs (AMD EPYC).", "r²SCAN+rVV10 relaxation of a slab in our DFT code, 6 runs (70 to 190 atoms): 128 to 1,706 s each on 16 vCPUs (AMD EPYC, Intel Xeon).", "r²SCAN+rVV10 single point of a slab in our DFT code, 5 runs (70 to 190 atoms): 37 to 395 s each on 16 vCPUs (AMD EPYC, Intel Xeon)."]}